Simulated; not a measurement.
{"material": "amorphous Al₅₀Ta₃₃Si₁₀Sr₇ oxide", "family": "silicate, aluminate and oxynitride glasses", "design": {"Al": 50, "Mg": 0, "Sr": 7, "La": 0, "Y": 0, "Sc": 0, "Ta": 33, "Ti": 0, "nitrogen": 0}, "nominal_atomic_percent": {"Al": 17.57, "Ta": 11.6, "Si": 3.52, "Sr": 2.46, "O": 64.85}, "method": "One small cell of this glass, which a learned potential quenched from the melt. r²SCAN in the DFT code relaxed the atoms without spin, in a cell whose volume the potential had set, and HSE06 was run on the result. A gap lies between a cell's highest filled and lowest empty levels at Γ, so tail and defect states count. The formation energy is from the elements' crystals and O₂ and N₂ molecules, with no correction. The quench is many orders of magnitude faster than any real melt's, and the glass has no hydrogen or pores, so a deposited film may be denser or lighter. This composition may crystallise or unmix when it is really melted.", "check_against_measurements": "None of these values has been checked against measurements.", "atoms_in_the_cell": {"Al": 13, "O": 50, "Si": 3, "Sr": 2, "Ta": 9}, "shows_crystalline_order": false, "formation_energy_ev_per_atom": -3.052, "r2scan_gap_ev": 3.57, "hse06_gap_ev": 4.707, "relaxation": {"converged": true, "steps": 10, "energy_change_ev": -0.206, "largest_force_left_ev_per_angstrom": 0.024}, "structure_from_the_learned_potential": {"cubic_cell_side_angstrom": 10.195, "positions_angstrom": {"Al": [[7.818, 8.415, 7.213], [0.507, 1.273, 2.69], [5.659, 1.498, 4.937], [3.807, 6.9, 3.19], [7.554, 3.617, 2.988], [4.881, 3.521, 6.68], [9.038, 8.968, 2.756], [8.093, 0.955, 4.479], [1.077, 9.134, 7.332], [6.08, 1.689, 0.932], [1.722, 8.632, 4.022], [9.919, 7.584, 5.59], [0.271, 5.126, 8.63]], "O": [[6.7, 0.041, 5.031], [1.653, 0.023, 3.135], [7.413, 3.35, 9.043], [9.016, 3.582, 4.073], [2.001, 7.004, 3.213], [5.47, 0.286, 1.796], [8.992, 1.682, 8.216], [4.047, 1.207, 4.135], [4.743, 3.339, 4.943], [5.882, 2.03, 6.779], [0.598, 3.083, 6.602], [3.328, 2.13, 1.963], [9.88, 8.316, 1.382], [8.529, 3.44, 1.492], [6.527, 5.604, 0.093], [0.274, 6.156, 10.005], [4.532, 8.397, 9.38], [7.145, 9.858, 7.992], [7.639, 1.152, 0.209], [9.295, 1.133, 5.701], [3.874, 4.333, 10.176], [0.357, 3.542, 9.418], [6.957, 2.224, 3.913], [4.991, 6.863, 4.551], [2.212, 4.295, 5.062], [3.737, 4.792, 2.829], [1.926, 8.688, 8.725], [0.304, 5.301, 2.386], [0.319, 1.534, 0.963], [7.197, 7.217, 8.317], [5.319, 1.639, 9.499], [5.984, 3.288, 1.774], [5.817, 4.849, 7.246], [1.3, 2.711, 3.468], [9.6, 8.446, 7.147], [9.087, 0.525, 3.05], [10.034, 8.35, 4.016], [2.554, 7.386, 0.69], [10.127, 5.882, 5.274], [3.619, 8.743, 3.414], [7.124, 5.311, 3.419], [1.519, 8.411, 5.777], [7.841, 7.512, 5.594], [3.257, 3.241, 7.275], [8.905, 5.238, 7.872], [2.954, 9.966, 0.634], [1.604, 5.3, 7.542], [5.023, 6.753, 1.896], [1.099, 0.692, 7.452], [7.449, 8.205, 2.765]], "Si": [[3.047, 8.59, 9.844], [10.088, 1.643, 6.979], [1.957, 4.011, 6.687]], "Sr": [[2.665, 2.13, 9.619], [6.489, 8.304, 0.298]], "Ta": [[3.294, 3.116, 3.646], [0.355, 4.527, 4.082], [5.048, 4.918, 1.175], [6.762, 7.0, 4.074], [0.865, 6.872, 1.379], [3.676, 0.172, 2.41], [7.151, 5.3, 8.468], [6.871, 1.478, 8.396], [9.18, 2.522, 0.051]]}}, "structure_relaxed_by_dft": {"cubic_cell_side_angstrom": 10.195, "positions_angstrom": {"Al": [[7.806, 8.39, 7.211], [0.506, 1.265, 2.691], [5.66, 1.508, 4.942], [3.798, 7.003, 3.168], [7.547, 3.617, 2.975], [4.896, 3.553, 6.685], [9.006, 8.967, 2.78], [8.082, 0.979, 4.495], [1.091, 9.103, 7.337], [6.092, 1.658, 0.913], [1.703, 8.637, 4.034], [9.962, 7.568, 5.598], [0.271, 5.132, 8.638]], "O": [[6.696, 0.06, 5.023], [1.638, 0.014, 3.143], [7.443, 3.346, 9.008], [9.008, 3.614, 4.08], [2.003, 7.008, 3.231], [5.461, 0.286, 1.799], [9.044, 1.643, 8.266], [4.06, 1.238, 4.114], [4.732, 3.35, 4.961], [5.899, 2.051, 6.787], [0.614, 3.065, 6.67], [3.252, 2.113, 1.968], [9.871, 8.359, 1.393], [8.563, 3.391, 1.501], [6.566, 5.567, 0.104], [0.287, 6.228, 9.979], [4.517, 8.382, 9.39], [7.16, 9.891, 7.899], [7.641, 1.139, 0.183], [9.277, 1.158, 5.714], [3.911, 4.379, 10.188], [0.361, 3.568, 9.465], [6.959, 2.253, 3.934], [4.979, 6.883, 4.523], [2.204, 4.27, 5.078], [3.747, 4.68, 2.79], [1.896, 8.644, 8.749], [0.258, 5.332, 2.37], [0.353, 1.483, 0.944], [7.197, 7.216, 8.342], [5.335, 1.605, 9.485], [6.011, 3.257, 1.736], [5.867, 4.87, 7.213], [1.265, 2.722, 3.47], [9.592, 8.429, 7.131], [9.075, 0.529, 3.062], [10.011, 8.35, 4.032], [2.535, 7.446, 0.754], [10.141, 5.878, 5.245], [3.622, 8.802, 3.409], [7.075, 5.306, 3.356], [1.525, 8.371, 5.783], [7.792, 7.47, 5.594], [3.274, 3.264, 7.301], [8.916, 5.245, 7.863], [2.969, 9.988, 0.61], [1.609, 5.299, 7.555], [4.983, 6.746, 1.881], [1.117, 0.653, 7.404], [7.415, 8.202, 2.782]], "Si": [[3.042, 8.587, 9.849], [10.1, 1.62, 6.989], [1.955, 4.005, 6.706]], "Sr": [[2.669, 2.191, 9.658], [6.464, 8.233, 0.306]], "Ta": [[3.281, 3.1, 3.678], [0.349, 4.541, 4.048], [5.094, 4.914, 1.187], [6.748, 6.979, 4.075], [0.84, 6.911, 1.372], [3.66, 0.192, 2.369], [7.169, 5.291, 8.471], [6.895, 1.476, 8.381], [9.22, 2.478, 0.058]]}}, "run_times": ["a learned potential's quench at 7 K/ps in LAMMPS, 4 melts to a run, 4 runs (398 atoms): 4,115 to 4,200 s each on 4 vCPUs (AMD EPYC).", "a learned potential's quench of 6 small cells in LAMMPS (77 atoms): 249 s on 4 vCPUs (AMD EPYC).", "r²SCAN relaxation, 6 runs (77 to 82 atoms): 47 to 96 s each on 16 vCPUs (AMD EPYC, Intel Xeon).", "r²SCAN single point, 6 runs (77 to 82 atoms): 8 to 11 s each on 16 vCPUs (AMD EPYC, Intel Xeon).", "HSE06 single point, 6 runs (77 to 82 atoms): 17 to 42 s each on 16 vCPUs (AMD EPYC, Intel Xeon)."]}